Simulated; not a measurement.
{"formula": "Ra3SrCa2Mo2O12", "space_group": "P-4m2", "property": "band gap", "method": {"name": "HSE06, without phonons or spin–orbit coupling, but for the values that name the coupling", "program": "dft", "known_error": "In our tests on 25 oxides of early transition metals to which it gave 2 to 4 eV, HSE06 missed the measured gap, mostly an edge of absorption, by 0.4 eV on average, and was usually too wide."}, "notes": ["Whether the gap is direct is left open, since the calculated cell is nearly 2 copies of a smaller one, whose bands it folds together.", "The change that spin–orbit coupling makes to the gap is from HSE06 made self-consistent with it.", "The remaining notes are on the crystal's structure and ground state.", "Nearly all the compounds of Ra from which the hull is built are copies of like elements' compounds, so a missing competing phase is likelier than usual."], "structure": {"cell": {"a": 5.962, "c": 8.427}, "sites": [["Ra", "1a", 0, 0, 0], ["Ra", "1b", 0.5, 0.5, 0], ["Ra", "1c", 0.5, 0.5, 0.5], ["Sr", "1d", 0, 0, 0.5], ["Ca", "2g", 0, 0.5, 0.2497], ["Mo", "2g", 0, 0.5, 0.7446], ["O", "2g", 0, 0.5, 0.5184], ["O", "2g", 0, 0.5, 0.9748], ["O", "8l", 0.2263, 0.2698, 0.7446]], "relaxed_in": "r²SCAN", "starting_structure": "a guess, made by putting other elements into another crystal's structure, with its cell estimated from like compounds, by learned potentials and a fit to DFT's volumes"}, "values": {"band_gap_eV": 3.45, "gap_type": null, "least_direct_gap_eV": null, "band_gap_with_spin_orbit_eV": 3.44}, "ground_state": {"method": "r²SCAN", "program": "dft", "energy_above_hull_meV_per_atom": 21, "band_gap_eV": 2.49, "band_gap_with_spin_orbit_eV": 2.49, "magnetic_order": "none"}, "run_times": {"this_property": ["HSE06 single point with band energies (20 atoms, 32 k-points, bands at 1 k-point): 24 s on 32 vCPUs (Intel Xeon).", "HSE06 single point (20 atoms, 18 k-points): 8 s on 16 vCPUs (AMD EPYC).", "HSE06+SOC single point (20 atoms, 18 k-points): 6.2 min on 32 vCPUs (Intel Xeon).", "Together these used 3.5 vCPU-hours."]}}